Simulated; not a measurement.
{"material": "P-4m2 AlInAs₂(100) [zincblende (110)] on F-43m LiAlGe(110)", "family": "junctions of semiconductors and insulators", "design": {"substrate": "LiAlGe", "film": "AlInAs2", "fit": 1}, "method": "One abrupt interface between two stoichiometric slabs in vacuum, at 0 K, with the film strained to the substrate. Indices are on the axes of each space group's standard setting. Each crystal was relaxed beforehand in r²SCAN+rVV10 in VASP. The learned potential PET-MAD ranked its faces and endings, and with D3 chose the arrangement, and but for magnetic metals and some other magnets set the film's thinning and inner displacements and each slab's far face, which DFT holds as they are. r²SCAN+rVV10 in our DFT code (PAW, 480 eV, dipole correction) relaxed up to 6 Å on each side of the interface, and the same atoms of each slab alone, for up to three pairs of endings. The values are those of the pair with the highest work of separation less the cost of its two cuts, which is the potential's less what the bare slabs gain in DFT. Band edges are those of the unstrained bulk crystals in HSE06, plus any spin–orbit shift from r²SCAN in VASP, lined up by the atoms' potentials in each slab's middle, and followed to the interface along any field there.", "check_against_measurements": {"summary": "The valence offsets were compared with published measurements on 103 pairs, whatever face was measured, and the conduction offsets on 40, many of them derived from measured gaps. They were 0.91 and 0.93 eV off (root mean square). Half of the valence offsets were within 0.38 eV, but 19 missed by over 1 eV, and the worst by 3.9 eV. Sorted afterwards, those with a face that is said to be made neutral by a partly filled plane, or with a warning of a field, did no better than predicting no change, and those with a gap of over 6 eV were about 1.2 eV off. The work and the dipole are unchecked. About a fifth of the library was added after this comparison: most of its magnets, ordered alloys and semimetals, every crystal of over 24 atoms, and those with Pr, Nd or a noble gas.", "properties": {"valence offset": {"bar": "missed, with a mean error in a change of 0.92 eV, against a bar of 0.35 and 1.76 for predicting no change", "least_change_taken_as_resolved": "0.95 eV"}, "conduction offset": {"bar": "missed, with a mean error in a change of 0.70 eV, against a bar of 0.35 and 1.42 for predicting no change", "least_change_taken_as_resolved": "0.95 eV"}}}, "known_limit": "Our DFT code often warns that a k-mesh, which is shifted off Γ, lacks the crystal's symmetry. For 107 bulk crystals with that warning, the HSE06 gaps were within 0.1 eV of VASP's. Its effect on the slabs is untested.", "warnings": ["Under this face, AlInAs₂'s ordered cell has planes with unlike shares of In and Al, where a random alloy's are alike. So its bare levels and the values belong to this ordering and ending, and needn't be the alloy's.", "AlInAs₂ is a small ordered cell, which stands for a crystal whose mixed atoms are usually disordered. Its gap and band edges may differ from a random one's by a few tenths of an eV.", "Nothing tests how far the two crystals would react in time, or whether this interface could be grown. Other faces, endings or oxygen contents can give very different values."], "substrate": {"formula": "LiAlGe", "space_group": "F-43m", "lattice_lengths_A": [5.951, 5.951, 5.951], "face": "(110)", "cells_in_the_ending": 1, "outer_planes_before_relaxing": "LiAlGe, LiAlGe at 2.1 Å", "on_the_relaxed_bare_face": "each element's outermost atom lies at a depth of 0.0 Å for Li, 0.2 Å for Ge and 0.8 Å for Al", "hse06_gap_eV": 0.32, "r2scan_rvv10_gap_without_spin_orbit_coupling_eV": 0.25, "spin_orbit_coupling_included": true, "bare_ionisation_energy_eV": 3.9, "bare_electron_affinity_eV": 3.57}, "film": {"formula": "AlInAs2", "space_group": "P-4m2", "lattice_lengths_A": [4.14, 4.14, 5.898], "face": "(100)", "cells_in_the_ending": 1, "outer_planes_before_relaxing": "AlAs, InAs at 2.1 Å", "on_the_relaxed_bare_face": "each element's outermost atom lies at a depth of 0.0 Å for As, 0.8 Å for Al and 2.2 Å for In", "note": "The lattice lengths are the unstrained crystal's, and the bare levels the strained film's.", "hse06_gap_eV": 1.4, "r2scan_rvv10_gap_without_spin_orbit_coupling_eV": 1.22, "spin_orbit_coupling_included": true, "bare_ionisation_energy_eV": 5.49, "bare_electron_affinity_eV": 4.09}, "fit": "1 cell of AlInAs₂(100) on 1 of LiAlGe(110), with [010] along [1-10], in 25.0 Å² and 57 atoms; the film is strained by +1.7% and +0.9% in the plane and −0.7% along its normal", "values": {"valence_offset_eV": -1.08, "conduction_offset_eV": -0.01, "work_of_separation_J_per_m2": 1.86, "shortest_distance_across_A": 2.51, "interface_dipole_eV": 0.51, "alignment": "between types I and II, as the two conduction edges are nearly level"}, "standard_errors": {}, "definitions": {"valence_offset_eV": "The film's valence edge less the substrate's.", "conduction_offset_eV": "The film's conduction edge less the substrate's.", "work_of_separation_J_per_m2": "The energy to part the interface into two relaxed slabs, with the film still strained.", "shortest_distance_across_A": "The shortest distance between an atom of the substrate and one of the film.", "interface_dipole_eV": "How far joining raises the film's levels against the substrate's, from where a common vacuum level puts them."}, "search": ["the learned potential PET-MAD, with D3's dispersion, relaxed 32 placings of 2 pairs of endings, and has a work of separation of 1.98 J/m² for this one", "LiAlGe ends, before relaxing and in one cell of its face, in LiAlGe, LiAlGe at 2.1 Å", "AlInAs₂ ends, before relaxing and in one cell of its face, in AlAs, InAs at 2.1 Å", "AlInAs₂'s indices are on its ordered cell's axes, and its (100) is the (110) face of its parent zincblende"], "other_endings": ["in the same DFT with AlInAs₂ ending in InAs, AlAs at 2.1 Å, which ranks 0.17 J/m² behind: valence offset −1.01 eV, conduction offset +0.06 eV, dipole +0.46 eV and work of separation 1.70 J/m², with a bare ionisation energy of 5.37 eV for AlInAs₂ and As–Al nearest across (its joined cell's furthest atom, of Ge, moved 0.06 Å)"], "bonding": "shortest distance across 2.51 Å (As–Al, the film's atom first); contacts within 1.17 times their covalent radii and 0.7 Å of both atoms' shortest: As–Al 4.0 per nm² at 2.51 Å, Al–Ge 4.0 per nm² at 2.53 Å, As–Li 4.0 per nm² at 2.57 Å", "structure": {"cell_A": [[4.208, 0.0, 0.0], [0.0, 5.951, 0.0], [0.0, 0.0, 60.48]], "symbols": "Li Al Ge Li Al Ge Li Al Ge Li Al Ge Li Al Ge Li Al Ge Li Al Ge Li Al Ge Li Al Ge Li Al Ge Li Al Ge In As Al As In As Al As In As Al As In As Al As In As Al As In As Al As", "substrate_atoms": 33, "positions_from_the_learned_potential_A": [[4.21, 5.79, 7.18], [4.21, 2.59, 7.96], [2.1, 1.44, 7.4], [2.1, 3.01, 9.65], [2.1, 0.06, 9.55], [0.0, 4.51, 9.59], [0.0, 5.95, 11.72], [0.0, 2.97, 11.71], [2.1, 1.48, 11.73], [2.1, 2.98, 13.82], [2.1, 0.0, 13.82], [0.0, 4.46, 13.82], [0.0, 5.95, 15.92], [0.0, 2.98, 15.92], [2.1, 1.49, 15.92], [2.1, 2.98, 18.02], [2.1, 0.0, 18.02], [0.0, 4.46, 18.02], [0.0, 0.0, 20.13], [0.0, 2.98, 20.13], [2.1, 1.49, 20.13], [2.1, 2.98, 22.23], [2.1, 5.95, 22.23], [0.0, 4.46, 22.23], [0.0, 5.94, 24.34], [4.21, 2.97, 24.33], [2.1, 1.48, 24.32], [2.11, 2.97, 26.45], [2.1, 0.0, 26.44], [0.0, 4.45, 26.41], [4.21, 0.04, 28.46], [0.0, 2.95, 28.52], [2.1, 1.5, 28.56], [4.21, 2.43, 52.65], [2.1, 1.06, 53.3], [2.11, 5.84, 51.14], [0.0, 4.5, 51.08], [4.21, 2.85, 49.0], [2.1, 1.24, 49.04], [2.1, 5.84, 46.97], [4.2, 4.5, 46.97], [4.2, 2.86, 44.91], [2.1, 1.26, 44.92], [2.1, 5.84, 42.86], [4.2, 4.5, 42.86], [4.2, 2.86, 40.81], [2.1, 1.26, 40.81], [2.1, 5.84, 38.75], [4.2, 4.5, 38.75], [4.2, 2.86, 36.7], [2.1, 1.26, 36.7], [2.1, 5.83, 34.67], [4.2, 4.5, 34.63], [4.21, 2.85, 32.6], [2.1, 1.27, 32.62], [2.1, 5.88, 30.56], [4.21, 4.47, 30.49]], "relaxed_positions_A": [[4.21, 5.79, 7.18], [4.21, 2.59, 7.96], [2.1, 1.44, 7.4], [2.1, 3.01, 9.65], [2.1, 0.06, 9.55], [0.0, 4.51, 9.59], [0.0, 5.95, 11.72], [0.0, 2.97, 11.71], [2.1, 1.48, 11.73], [2.1, 2.98, 13.82], [2.1, 0.0, 13.82], [0.0, 4.46, 13.82], [0.0, 5.95, 15.92], [0.0, 2.98, 15.92], [2.1, 1.49, 15.92], [2.1, 2.98, 18.02], [2.1, 0.0, 18.02], [0.0, 4.46, 18.02], [0.0, 0.0, 20.13], [0.0, 2.98, 20.13], [2.1, 1.49, 20.13], [2.1, 2.98, 22.23], [2.1, 5.95, 22.23], [0.0, 4.46, 22.23], [0.0, 5.94, 24.33], [4.21, 2.97, 24.33], [2.1, 1.48, 24.34], [2.1, 2.96, 26.44], [2.1, 0.0, 26.45], [-0.0, 4.45, 26.43], [4.21, 0.05, 28.45], [-0.0, 2.96, 28.53], [2.1, 1.52, 28.58], [4.21, 2.44, 52.69], [2.11, 1.08, 53.34], [2.11, 5.85, 51.19], [0.0, 4.52, 51.13], [4.21, 2.86, 49.04], [2.11, 1.26, 49.08], [2.1, 5.86, 47.01], [4.21, 4.52, 47.01], [4.2, 2.88, 44.96], [2.1, 1.28, 44.96], [2.1, 5.86, 42.91], [4.21, 4.52, 42.9], [4.2, 2.88, 40.85], [2.1, 1.28, 40.85], [2.1, 5.86, 38.8], [4.21, 4.52, 38.79], [4.2, 2.88, 36.74], [2.1, 1.28, 36.74], [2.1, 5.85, 34.69], [4.2, 4.5, 34.67], [4.21, 2.86, 32.61], [2.1, 1.28, 32.65], [2.1, 5.91, 30.57], [4.21, 4.49, 30.53]], "largest_force_eV_per_A": 0.03}, "run_times": ["structure search with the learned potential PET-MAD and D3 (57 atoms): 126 s on 16 vCPUs (AMD EPYC).", "r²SCAN+rVV10 potentials and edges of a bulk crystal in our DFT code, 2 runs (3 to 4 atoms): 4 to 5 s each on 16 vCPUs (AMD EPYC).", "HSE06 band edges of a bulk crystal in our DFT code, 2 runs (3 to 4 atoms): 5 to 7 s each on 16 vCPUs (AMD EPYC).", "r²SCAN+rVV10 relaxation of a slab in our DFT code, 5 runs (24 to 57 atoms): 25 to 88 s each on 16 vCPUs (AMD EPYC, Intel Xeon).", "r²SCAN+rVV10 single point of a slab in our DFT code, 5 runs (24 to 57 atoms): 16 to 71 s each on 16 vCPUs (AMD EPYC)."]}